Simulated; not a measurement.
{"material": "P2₁/m PbTi₃O₇(001) on F-43m BeTe(111)B", "family": "junctions of semiconductors and insulators", "design": {"substrate": "BeTe", "film": "PbTi3O7", "fit": 1}, "method": "One abrupt interface between two stoichiometric slabs in vacuum, at 0 K, with the film strained to the substrate. Indices are on the axes of each space group's standard setting. Each crystal was relaxed beforehand in r²SCAN+rVV10 in VASP. The learned potential PET-MAD ranked its faces and endings, and with D3 chose the arrangement, and but for magnetic metals and some other magnets set the film's thinning and inner displacements and each slab's far face, which DFT holds as they are. r²SCAN+rVV10 in our DFT code (PAW, 480 eV, dipole correction) relaxed up to 6 Å on each side of the interface, and the same atoms of each slab alone, for up to three pairs of endings. The values are those of the pair with the highest work of separation less the cost of its two cuts, which is the potential's less what the bare slabs gain in DFT. Band edges are those of the unstrained bulk crystals in HSE06, plus any spin–orbit shift from r²SCAN in VASP, lined up by the atoms' potentials in each slab's middle, and followed to the interface along any field there.", "check_against_measurements": {"summary": "The valence offsets were compared with published measurements on 103 pairs, whatever face was measured, and the conduction offsets on 40, many of them derived from measured gaps. They were 0.91 and 0.93 eV off (root mean square). Half of the valence offsets were within 0.38 eV, but 19 missed by over 1 eV, and the worst by 3.9 eV. Sorted afterwards, those with a face that is said to be made neutral by a partly filled plane, or with a warning of a field, did no better than predicting no change, and those with a gap of over 6 eV were about 1.2 eV off. The work and the dipole are unchecked. About a fifth of the library was added after this comparison: most of its magnets, ordered alloys and semimetals, every crystal of over 24 atoms, and those with Pr, Nd or a noble gas.", "properties": {"valence offset": {"bar": "missed, with a mean error in a change of 0.92 eV, against a bar of 0.35 and 1.76 for predicting no change", "least_change_taken_as_resolved": "0.95 eV"}, "conduction offset": {"bar": "missed, with a mean error in a change of 0.70 eV, against a bar of 0.35 and 1.42 for predicting no change", "least_change_taken_as_resolved": "0.95 eV"}}}, "known_limit": "Our DFT code often warns that a k-mesh, which is shifted off Γ, lacks the crystal's symmetry. For 107 bulk crystals with that warning, the HSE06 gaps were within 0.1 eV of VASP's. Its effect on the slabs is untested.", "warnings": ["Nothing tests how far the two crystals would react in time, or whether this interface could be grown. Other faces, endings or oxygen contents can give very different values."], "caution": "Some of these results are doubtful; see the notes after them.", "substrate": {"formula": "BeTe", "space_group": "F-43m", "lattice_lengths_A": [5.645, 5.645, 5.645], "face": "(111)B", "cells_in_the_ending": 4, "outer_planes_before_relaxing": "Be, Te₄ at 2.4 Å", "on_the_relaxed_bare_face": "each element's outermost atom lies at a depth of 0.0 Å for Te and 0.4 Å for Be", "hse06_gap_eV": 2.38, "r2scan_rvv10_gap_without_spin_orbit_coupling_eV": 2.3, "spin_orbit_coupling_included": true, "bare_ionisation_energy_eV": 5.63, "bare_electron_affinity_eV": 3.25}, "film": {"formula": "PbTi3O7", "space_group": "P2_1/m", "lattice_lengths_A": [6.585, 3.808, 10.722], "face": "(001)", "cells_in_the_ending": 1, "outer_planes_before_relaxing": "O, TiO at 0.8 Å, O at 1.0 Å, Ti at 1.6 Å", "on_the_relaxed_bare_face": "each element's outermost atom lies at a depth of 0.0 Å for O, 0.5 Å for Ti and 5.4 Å for Pb", "note": "The lattice lengths are the unstrained crystal's, and the bare levels the strained film's.", "hse06_gap_eV": 3.29, "r2scan_rvv10_gap_without_spin_orbit_coupling_eV": 2.32, "spin_orbit_coupling_included": true, "bare_ionisation_energy_eV": 7.01, "bare_electron_affinity_eV": 3.72}, "fit": "2 cells of PbTi₃O₇(001) on 4 of BeTe(111)B, with [110] along [10-1], in 55.2 Å² and 144 atoms; the film is strained by +5.0% and +4.8% in the plane and −3.7% along its normal", "values": {"valence_offset_eV": -2.72, "conduction_offset_eV": -1.82, "work_of_separation_J_per_m2": 1.4, "shortest_distance_across_A": 1.64, "interface_dipole_eV": -1.34, "alignment": "staggered (type II), with the lower conduction edge in PbTi₃O₇ and the higher valence edge in BeTe"}, "standard_errors": {"valence_offset_eV": 0.2, "conduction_offset_eV": 0.2, "interface_dipole_eV": 0.2}, "definitions": {"valence_offset_eV": "The film's valence edge less the substrate's.", "conduction_offset_eV": "The film's conduction edge less the substrate's.", "work_of_separation_J_per_m2": "The energy to part the interface into two relaxed slabs, with the film still strained.", "shortest_distance_across_A": "The shortest distance between an atom of the substrate and one of the film.", "interface_dipole_eV": "How far joining raises the film's levels against the substrate's, from where a common vacuum level puts them.", "standard_errors": "Rough allowances for tied endings, a field in a slab, charge in r²SCAN's bands or a semimetal's gap on the k-mesh. They aren't statistical, and leave out the method's own error."}, "search": ["the learned potential PET-MAD, with D3's dispersion, relaxed 64 placings of 4 pairs of endings, and has a work of separation of 1.59 J/m² for this one", "BeTe(111)B is made neutral by a partly filled outer plane, and ends, before relaxing and in 4 cells of its face, in Be, Te₄ at 2.4 Å", "PbTi₃O₇ ends, before relaxing and in one cell of its face, in O, TiO at 0.8 Å, O at 1.0 Å, Ti at 1.6 Å"], "other_endings": ["in the same DFT with PbTi₃O₇ ending in PbO, TiO at 0.9 Å, O at 1.3 Å, O₂ at 2.5 Å, which ranks 0.09 J/m² behind: valence offset −2.62 eV, conduction offset −1.72 eV, dipole −1.68 eV and work of separation 1.32 J/m², with a bare ionisation energy of 6.58 eV for PbTi₃O₇ and O–Be nearest across (its joined cell's furthest atom, of Pb, moved 1.66 Å; less sure, for a field in a slab, a rearranged joined cell and a rearranged bare slab)", "in the same DFT with BeTe ending in Te₃, Be₄ at 0.8 Å, which ranks 1.33 J/m² behind: valence offset −0.26 eV, conduction offset +0.64 eV, dipole +0.78 eV and work of separation 0.34 J/m², with a bare ionisation energy of 5.96 eV for BeTe and Ti–Te nearest across (its joined cell's furthest atom, of O, moved 0.66 Å; less sure, for a field in a slab and states deep in a bare slab's gap)"], "bonding": "shortest distance across 1.64 Å (O–Be, the film's atom first); contacts within 1.17 times their covalent radii and 0.7 Å of both atoms' shortest: O–Be 7.2 per nm² at 1.64–1.72 Å, Ti–Te 3.6 per nm² at 2.82 Å", "structure": {"cell_A": [[7.983, 0.0, 0.0], [-3.992, 6.913, 0.0], [0.0, 0.0, 56.0]], "symbols": "Be Be Be Te Te Te Te Be Be Be Be Te Te Te Te Be Be Be Be Te Te Te Te Be Be Be Be Te Te Te Te Be Be Be Be Te Te Te Te Be Be Be Be Te Te Te Te Be Be Be Be Te Te Te Te Be O Pb Ti O O O O Ti Pb O O Ti O O Ti O O Ti O O Ti O O Pb Ti O O O O Ti Pb O O Ti O O Ti O O Ti O O Ti O O Pb Ti O O O O Ti Pb O O Ti O O Ti O O Ti O O Ti O O Pb Ti O O O O Ti Pb O O Ti O O Ti O O Ti O O Ti O", "substrate_atoms": 56, "positions_from_the_learned_potential_A": [[2.12, 5.69, 7.27], [3.99, 2.43, 7.28], [-2.11, 5.69, 7.28], [-1.88, 3.39, 7.33], [0.0, 0.14, 7.33], [1.88, 3.39, 7.33], [0.0, 6.91, 7.39], [-3.99, 6.91, 9.79], [-1.99, 3.46, 9.79], [0.0, 6.91, 9.89], [2.0, 3.46, 9.79], [0.0, 4.6, 10.65], [1.99, 1.16, 10.65], [4.0, 4.61, 10.64], [6.0, 1.15, 10.65], [2.0, 1.15, 13.08], [-0.0, 4.61, 13.08], [5.99, 1.15, 13.08], [3.99, 4.61, 13.08], [2.0, 5.76, 13.89], [3.99, 2.3, 13.89], [-2.0, 5.76, 13.89], [0.0, 2.3, 13.89], [3.99, 2.3, 16.34], [2.0, 5.76, 16.34], [0.0, 2.3, 16.34], [-2.0, 5.76, 16.34], [0.0, 0.0, 17.15], [-2.0, 3.46, 17.15], [3.99, 0.0, 17.15], [2.0, 3.46, 17.15], [-2.0, 3.46, 19.6], [0.0, 0.0, 19.6], [2.0, 3.46, 19.6], [3.99, 0.0, 19.6], [2.0, 1.15, 20.41], [-0.0, 4.61, 20.41], [5.99, 1.15, 20.41], [3.99, 4.61, 20.41], [-0.0, 4.61, 22.85], [2.0, 1.15, 22.85], [3.99, 4.61, 22.85], [5.99, 1.15, 22.85], [3.99, 2.31, 23.64], [2.0, 5.76, 23.65], [0.0, 2.3, 23.65], [-2.0, 5.76, 23.66], [2.06, 5.75, 26.12], [3.92, 2.34, 26.1], [-2.07, 5.8, 26.14], [0.04, 2.25, 26.13], [-1.99, 3.45, 26.87], [7.97, 0.01, 27.04], [1.97, 3.47, 26.93], [0.01, 6.91, 26.87], [3.26, 2.75, 29.65], [1.39, 1.53, 48.73], [3.48, 2.64, 48.41], [2.24, 5.66, 47.43], [7.48, 0.32, 47.26], [0.69, 6.53, 47.42], [3.65, 2.56, 46.04], [0.93, 1.82, 45.68], [2.11, 3.4, 45.43], [3.89, 0.01, 45.32], [6.41, 0.98, 44.78], [2.31, 3.31, 43.55], [6.59, 0.93, 42.98], [4.8, 1.88, 42.8], [1.62, 5.99, 42.64], [3.36, 2.63, 42.11], [2.19, 1.07, 41.72], [1.34, 3.86, 41.14], [2.17, 5.75, 40.75], [3.9, 2.39, 40.22], [0.72, 6.5, 40.05], [2.92, 0.56, 39.88], [1.24, 1.62, 39.3], [3.16, 0.47, 38.09], [5.74, 1.39, 37.87], [1.55, 1.54, 37.33], [2.69, 3.05, 37.09], [1.9, 5.78, 36.94], [5.0, 1.79, 35.7], [2.22, 1.07, 35.55], [3.38, 2.6, 35.3], [1.19, 6.22, 34.77], [1.75, 3.64, 34.55], [3.61, 2.54, 33.26], [1.92, 3.55, 32.75], [6.19, 1.06, 32.64], [0.9, 1.79, 32.36], [4.79, 1.86, 31.99], [3.67, 0.18, 31.63], [2.24, 3.33, 30.78], [0.92, 1.68, 30.43], [4.71, 1.91, 30.05], [1.56, 6.08, 29.76], [3.89, 0.0, 29.74], [2.41, 1.3, 29.38], [3.38, 4.99, 48.73], [-2.51, 6.1, 48.41], [0.25, 2.2, 47.43], [1.5, 3.78, 47.26], [-1.31, 3.08, 47.42], [-2.34, 6.02, 46.04], [2.93, 5.27, 45.68], [-3.88, 6.85, 45.43], [5.89, 3.47, 45.32], [0.42, 4.44, 44.78], [-3.68, 6.77, 43.55], [0.61, 4.38, 42.98], [-1.18, 5.33, 42.8], [-0.38, 2.53, 42.64], [-2.63, 6.09, 42.11], [4.18, 4.53, 41.72], [7.33, 0.4, 41.14], [0.17, 2.3, 40.75], [-2.09, 5.85, 40.22], [-1.28, 3.04, 40.05], [4.92, 4.01, 39.88], [3.24, 5.07, 39.3], [5.16, 3.93, 38.09], [-0.24, 4.84, 37.87], [3.54, 5.0, 37.33], [-3.3, 6.51, 37.09], [-0.09, 2.32, 36.94], [-0.98, 5.25, 35.7], [4.22, 4.53, 35.55], [-2.61, 6.05, 35.3], [-0.8, 2.76, 34.77], [7.73, 0.19, 34.55], [-2.37, 5.99, 33.27], [7.93, 0.08, 32.78], [0.2, 4.52, 32.64], [2.91, 5.27, 32.36], [-1.2, 5.32, 31.97], [5.68, 3.67, 31.63], [-3.75, 6.8, 30.76], [3.03, 5.33, 30.42], [-1.19, 5.31, 29.99], [-0.48, 2.55, 29.76], [-2.03, 3.58, 29.73], [4.09, 4.2, 29.38]], "relaxed_positions_A": [[2.12, 5.69, 7.27], [3.99, 2.43, 7.28], [-2.11, 5.69, 7.28], [-1.88, 3.39, 7.33], [0.0, 0.14, 7.33], [1.88, 3.39, 7.33], [0.0, 6.91, 7.39], [-3.99, 6.91, 9.79], [-1.99, 3.46, 9.79], [0.0, 6.91, 9.89], [2.0, 3.46, 9.79], [0.0, 4.6, 10.65], [1.99, 1.16, 10.65], [4.0, 4.61, 10.64], [6.0, 1.15, 10.65], [2.0, 1.15, 13.08], [0.0, 4.61, 13.08], [5.99, 1.15, 13.08], [3.99, 4.61, 13.08], [2.0, 5.76, 13.89], [3.99, 2.3, 13.89], [-2.0, 5.76, 13.89], [0.0, 2.3, 13.89], [3.99, 2.3, 16.34], [2.0, 5.76, 16.34], [0.0, 2.3, 16.34], [-2.0, 5.76, 16.34], [0.0, 0.0, 17.15], [-2.0, 3.46, 17.15], [3.99, 0.0, 17.15], [2.0, 3.46, 17.15], [-2.0, 3.46, 19.6], [0.0, 0.0, 19.6], [2.0, 3.46, 19.6], [3.99, 0.0, 19.6], [2.0, 1.15, 20.41], [0.0, 4.61, 20.41], [5.99, 1.15, 20.41], [3.99, 4.61, 20.41], [0.0, 4.61, 22.85], [2.0, 1.15, 22.85], [3.99, 4.61, 22.85], [5.99, 1.15, 22.85], [4.0, 2.3, 23.66], [2.0, 5.76, 23.67], [0.0, 2.3, 23.67], [-2.0, 5.76, 23.68], [2.06, 5.75, 26.12], [3.92, 2.35, 26.1], [-2.09, 5.82, 26.13], [0.05, 2.26, 26.12], [-1.97, 3.45, 26.89], [7.97, 0.01, 27.06], [1.98, 3.47, 26.97], [0.02, 6.9, 26.89], [3.27, 2.74, 29.6], [1.35, 1.55, 48.71], [3.44, 2.66, 48.4], [2.2, 5.68, 47.41], [7.44, 0.34, 47.24], [0.65, 6.55, 47.41], [3.61, 2.58, 46.02], [0.89, 1.83, 45.67], [2.07, 3.41, 45.42], [3.85, 0.03, 45.3], [6.37, 1.0, 44.76], [2.27, 3.33, 43.53], [6.55, 0.95, 42.96], [4.76, 1.89, 42.79], [1.58, 6.01, 42.62], [3.32, 2.65, 42.09], [2.15, 1.09, 41.71], [1.3, 3.87, 41.12], [2.13, 5.77, 40.73], [3.86, 2.41, 40.21], [0.68, 6.52, 40.03], [2.88, 0.58, 39.86], [1.2, 1.63, 39.28], [3.12, 0.49, 38.08], [5.7, 1.41, 37.86], [1.51, 1.56, 37.32], [2.65, 3.07, 37.08], [1.86, 5.8, 36.92], [4.96, 1.81, 35.69], [2.18, 1.09, 35.53], [3.34, 2.62, 35.28], [1.15, 6.24, 34.75], [1.71, 3.66, 34.53], [3.59, 2.54, 33.28], [1.89, 3.55, 32.73], [6.17, 1.07, 32.6], [0.89, 1.8, 32.35], [4.76, 1.88, 31.96], [3.63, 0.2, 31.64], [2.27, 3.31, 30.78], [0.93, 1.66, 30.42], [4.71, 1.91, 30.02], [1.56, 6.08, 29.78], [3.9, -0.01, 29.71], [2.41, 1.28, 29.38], [3.34, 5.01, 48.71], [-2.55, 6.12, 48.4], [0.21, 2.22, 47.41], [1.46, 3.8, 47.24], [-1.35, 3.09, 47.41], [-2.38, 6.04, 46.02], [2.89, 5.29, 45.67], [-3.92, 6.87, 45.42], [5.85, 3.49, 45.3], [0.38, 4.46, 44.76], [-3.72, 6.79, 43.53], [0.57, 4.4, 42.96], [-1.22, 5.35, 42.79], [-0.42, 2.55, 42.62], [-2.67, 6.11, 42.09], [4.14, 4.55, 41.71], [7.29, 0.42, 41.12], [0.13, 2.32, 40.73], [-2.13, 5.87, 40.21], [-1.32, 3.06, 40.03], [4.88, 4.03, 39.86], [3.2, 5.09, 39.28], [5.12, 3.95, 38.08], [-0.28, 4.86, 37.86], [3.5, 5.01, 37.32], [-3.34, 6.53, 37.08], [-0.13, 2.34, 36.92], [-1.02, 5.27, 35.69], [4.18, 4.54, 35.53], [-2.65, 6.07, 35.28], [-0.84, 2.78, 34.75], [7.69, 0.21, 34.53], [-2.4, 6.0, 33.29], [7.89, 0.08, 32.76], [0.18, 4.53, 32.61], [2.9, 5.28, 32.35], [-1.24, 5.34, 31.95], [5.65, 3.69, 31.64], [-3.71, 6.78, 30.78], [3.05, 5.32, 30.41], [-1.19, 5.31, 29.98], [-0.48, 2.55, 29.78], [-2.01, 3.57, 29.71], [4.1, 4.21, 29.38]], "largest_force_eV_per_A": 0.027}, "notes_on_the_results": {"warnings": ["BeTe's bare levels, and so the dipole, are those of its partly filled plane, and may be far from a real surface's. So may the line-up, where the crystals hardly bond.", "In the slab of PbTi₃O₇, the elements' potentials have shifted from the bulk's by amounts that differ by 0.36 eV, and their mean places its edges.", "In r²SCAN's narrower gaps the two crystals' bands overlap, so charge that passes between them may make the offsets too small.", "The joined cell has rearranged, moving an atom of Be in BeTe by 1.5 Å, and another search could end elsewhere.", "Alone, the slab of BeTe has rearranged, moving an atom of Be by 3.5 Å. Its bare levels are that slab's, and the work is measured against it."]}, "run_times": ["structure search with the learned potential PET-MAD and D3 (144 atoms): 361 s on 16 vCPUs (AMD EPYC).", "r²SCAN+rVV10 potentials and edges of a bulk crystal in our DFT code, 2 runs (2 to 22 atoms): 4 to 18 s each on 16 vCPUs (AMD EPYC).", "HSE06 band edges of a bulk crystal in our DFT code (2 atoms): 6 s on 16 vCPUs (Intel Xeon).", "HSE06 band edges of a bulk crystal in our DFT code (22 atoms): 10 s on 60 vCPUs (AMD EPYC).", "r²SCAN+rVV10 relaxation of a slab in our DFT code, 7 runs (56 to 144 atoms): 37 to 300 s each on 16 vCPUs (AMD EPYC, Intel Xeon).", "r²SCAN+rVV10 single point of a slab in our DFT code, 7 runs (56 to 144 atoms): 54 to 560 s each on 16 vCPUs (Intel Xeon)."]}